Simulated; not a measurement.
{"formula": "Ca5Cu3", "space_group": "I4/mcm", "property": "plasma frequency and Fermi velocity", "method": {"name": "r²SCAN", "program": "The DFT code and BoltzTraP2 26.3.1", "known_error": "In our tests on 28 metals, its plasma frequencies missed the measured ones by 13% in the median and were mostly too high, most of all in the magnets Fe and FeSn, at 1.7 and 2.6 times the measured."}, "notes": ["BoltzTraP2 interpolated the bands from 6517 irreducible k-points. The sums over the Fermi surface are at 300 K, without spin–orbit coupling. The plasma frequency is Drude's, unscreened. All electrons are taken to have one mean free path λ, which isn't calculated. Correlations that make electrons heavier are left out."], "structure": {"cell": {"a": 7.644, "c": 14.771}, "sites": [["Ca", "4c", 0, 0, 0], ["Ca", "16l", 0.1729, 0.6729, 0.1434], ["Cu", "4a", 0, 0, 0.25], ["Cu", "8h", 0.3886, 0.8886, 0]], "relaxed_in": "r²SCAN", "starting_structure": "a guess, made by putting other elements into another crystal's structure, and relaxing or resizing it with learned potentials"}, "values": {"plasma_frequency_eV": 3.18, "rms_fermi_velocity_1e5_m_per_s": 4.3, "resistivity_times_mean_free_path_1e-16_ohm_m2": 21.9, "lowest_plasma_frequency_eV": 3.0, "highest_plasma_frequency_eV": 3.27, "resistivity_times_mean_free_path_along_best_axis_1e-16_ohm_m2": 20.6, "resistivity_times_mean_free_path_along_worst_axis_1e-16_ohm_m2": 25.0}, "ground_state": {"method": "r²SCAN", "program": "dft", "energy_above_hull_meV_per_atom": 31, "magnetic_order": "none"}, "notes_on_the_results": {"notes": ["The plasma frequency is 3.27 eV in the ab plane and 3.00 along c, with a root mean square of 3.18. On their own k-mesh, these sums have 0.56 states per eV and atom at the Fermi level.", "The resistivity times λ is 20.6 × 10⁻¹⁶ Ω m² in the ab plane and 25.0 along c, with a harmonic mean of 21.9."]}, "run_times": {"this_property": ["r²SCAN single point with band energies, 22 runs (16 atoms, 5×5×5 k-mesh): from 11 s (bands at 27 k-points) to 92 s (bands at 320 k-points) on 16 vCPUs, summing to 18 min.", "BoltzTraP2, band interpolation and Boltzmann transport, 6 runs (16 atoms, 9 bands): from 2 s (27 irreducible k-points) to 40 s (2,266 irreducible k-points) on 4 vCPUs (AMD EPYC), summing to 60 s.", "BoltzTraP2, band interpolation and Boltzmann transport (16 atoms, 9 bands, 6,517 irreducible k-points): 3.3 min on 32 vCPUs (AMD EPYC).", "Together these used 6.6 vCPU-hours."]}}